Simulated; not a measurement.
{"formula": "FrHfCl14", "space_group": "P1", "property": "Bader charges", "method": {"name": "r²SCAN+rVV10, with Bader's analysis of the density", "program": "our DFT code", "known_error": "In our tests on over 100 crystals, our DFT code's and VASP's mean charges of an element differed by 0.01 e in the median, and by about 0.3 e at most, in perchlorates, where our DFT code's match a calculation with all the electrons."}, "notes": ["Sites are numbered by element in the order of the structure's list, and are given only where an element's atoms differ by 0.05 e or more.", "A Bader charge is not an oxidation state: in a salt it's usually smaller, and in an alloy it also counts how the atoms share the space.", "Our own script averages the atoms' charges, and gives any maximum of the density on a bond between two like atoms of a non-metal or metalloid to those atoms.", "Electrons between the atoms, as in an electride, count as an atom's unless the density has a maximum there.", "The values leave out spin–orbit coupling.", "The remaining notes are on the crystal's structure and ground state.", "Nearly all the compounds of Fr from which the hull is built are copies of like elements' compounds, so a missing competing phase is likelier than usual.", "Without a U, r²SCAN+rVV10 can turn an insulating oxide or halide with moments into a metal.", "r²SCAN+rVV10 can give a metal moments that are too large, or that the real one lacks, and can choose the wrong order."], "caution": "The crystal's structure or ground state is in some doubt; see the notes after the results.", "structure": {"cell": {"a": 9.145, "b": 8.503, "c": 8.325, "alpha": 96.69, "beta": 116.22, "gamma": 115.98}, "sites": [["Fr", "1a", 0, 0, 0], ["Hf", "1a", 0.3733, 0.7709, 1.0082], ["Cl", "1a", 0.0921, 0.5026, 0.3103], ["Cl", "1a", 0.2535, 0.4447, 0.9785], ["Cl", "1a", 0.2359, 1.197, 0.7015], ["Cl", "1a", 0.2625, 0.8053, 0.2294], ["Cl", "1a", 0.5393, 0.3564, 0.3654], ["Cl", "1a", 0.4966, 0.759, 0.808], ["Cl", "1a", 0.5013, 0.1106, 0.066], ["Cl", "1a", 0.5323, 0.52, 0.5547], ["Cl", "1a", 0.7536, 0.2653, 0.8271], ["Cl", "1a", 0.6909, 0.8711, 0.3033], ["Cl", "1a", 0.7323, 1.1072, 0.6069], ["Cl", "1a", 0.9516, 0.2683, 0.3531], ["Cl", "1a", 1.0648, 0.6893, 0.7402], ["Cl", "1a", 1.2382, 1.0249, 0.516]], "relaxed_in": "r²SCAN+rVV10", "starting_structure": "a guess, made by putting other elements into another crystal's structure, with its cell estimated from like compounds, by learned potentials and a fit to DFT's volumes"}, "values": {"mean_charges_e": {"Fr": 0.91, "Hf": 2.49, "Cl": -0.24}, "charges_of_unlike_sites_e": {"Cl1": 0.08, "Cl2": -0.61, "Cl3": 0.06, "Cl4": -0.58, "Cl5": 0.02, "Cl6": -0.64, "Cl7": -0.53, "Cl8": -0.02, "Cl9": -0.03, "Cl10": -0.58, "Cl11": 0.03, "Cl12": 0.04, "Cl13": -0.62, "Cl14": -0.01}, "mean_basin_volumes_Å3": {"Fr": 42.0, "Hf": 11.5, "Cl": 28.9}}, "ground_state": {"method": "r²SCAN+rVV10", "program": "our DFT code", "energy_above_hull_meV_per_atom": 81, "magnetic_order": "ferromagnetic"}, "notes_on_the_results": {"notes": ["The basins leave out 5% of the cell, where the density is under 0.001 electrons per bohr³.", "The remaining notes are on the crystal's structure and ground state.", "The crystal's relaxation moved far from the starting structure.", "The crystal's strongest bonds, judged by their lengths, formed layers before its relaxation, and now form a three-dimensional network.", "The ground state's Fermi level lies about 0.2 eV below a gap of about 2.7 eV, with 1 hole between them for every 16 atoms."]}, "run_times": {"this_property": ["Our DFT code, r²SCAN+rVV10 single point with Bader charges (16 atoms, 6×6×6 k-mesh, spin-polarised): 7.4 min on 16 vCPUs (Intel Xeon)."]}}